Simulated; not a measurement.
{"formula": "RaOs2F12", "space_group": "P-1", "property": "orbital make-up of the electronic states", "method": {"name": "r²SCAN+rVV10, with Löwdin's projections of the states", "program": "our DFT code", "known_error": "In our tests on 61 crystals, our DFT code and VASP agreed within 0.05 eV on a centre and 1 point on a share nine times in ten, but another choice of orbitals often changes a share by 10 to 60% of itself, and typically moves a centre by 0.1 eV, or by 0.3 for an early metal's d and 0.7 for a metal's p."}, "notes": ["Our DFT code projects the states on free atoms' orbitals, made orthogonal by Löwdin's method, and our own script averages over energy, so counts and shares are approximate.", "A shell's centre is the mean energy of the middle 80% of its filled states, over all its element's atoms, and its marks are the means around their 10% and 90% points. Its count includes its share of the bonds, so a formally empty shell has one too.", "What a shell has below the lowest energy that is counted, as in the 2s bands of N, O and F, is left out, so its count can be short.", "Energies are from the valence-band top, and states are counted down to −12 eV. A shell may have gaps between its marks, so its centre is a mean and needn't be a level. Weight in a distant band can pull a mark far out, and the centre too.", "The shares of the highest filled and the lowest empty state are means over any states that are degenerate with them. Those within 0.3 eV can differ, since a flatter band nearby can outweigh that state.", "The rest of the states lies in shells that aren't named, such as most elements' outer s, or in no orbital, as between the atoms. Most metals' empty p shells aren't projected on, so their neighbours' counts and shares take in part of that weight.", "The empty d shell of Ra is projected on for the shares, and not for the counts.", "The d shell of Ra is wide enough to take in part of the neighbours' states, so its weight in the filled states can be too high.", "These states are calculated without spin–orbit coupling, which would split Os 5d.", "The remaining notes are on the crystal's structure and ground state.", "Nearly all the compounds of Ra from which the hull is built are copies of like elements' compounds, so a missing competing phase is likelier than usual.", "Without a U, the gap in r²SCAN+rVV10 of a compound with moments on an open d shell can be several times too narrow.", "With spin–orbit coupling a gap in r²SCAN+rVV10 is usually too narrow, so it needn't be nearer the real one than the gap without.", "The magnetic orders were compared without spin–orbit coupling, which is strong on Os, and can change which is lowest.", "r²SCAN+rVV10 can choose the wrong magnetic order, or give one to a crystal that really has none."], "caution": "The crystal's structure or ground state is in some doubt; see the notes after the results.", "values": {"filled_shells": {"Os 5d": {"electrons_per_atom": 5.0, "centre_eV": -4.32, "lower_mark_eV": -6.9, "upper_mark_eV": -0.1}, "F 2p": {"electrons_per_atom": 5.5, "centre_eV": -4.04, "lower_mark_eV": -6.5, "upper_mark_eV": -2.4}}, "shares_within_0.3_eV_of_the_valence_band_top_percent": {"Os 5d": 54, "F 2p": 44, "the rest": 2}, "shares_within_0.3_eV_of_the_conduction_band_bottom_percent": {"Os 5d": 70, "F 2p": 28, "the rest": 1}, "shares_of_the_highest_filled_state_percent": {"Os 5d": 53, "F 2p": 46, "the rest": 1}, "shares_of_the_lowest_empty_state_percent": {"Os 5d": 70, "F 2p": 28, "Ra 6d": 1, "the rest": 2}}, "structure": {"cell": {"a": 4.975, "b": 4.976, "c": 8.872, "alpha": 92.98, "beta": 102.15, "gamma": 96.65}, "sites": [["Ra", "1a", 0, 0, 0], ["Os", "2i", 0.314, 0.394, 0.7205], ["F", "2i", 0.0305, 0.8262, 0.3082], ["F", "2i", 0.1595, 0.675, 0.621], ["F", "2i", 0.2265, 0.5346, 0.9106], ["F", "2i", 0.3338, 0.3918, 0.2245], ["F", "2i", 0.3953, 0.2421, 0.5446], ["F", "2i", 0.464, 0.112, 0.8432]], "relaxed_in": "r²SCAN+rVV10", "starting_structure": "a guess, made by putting other elements into another crystal's structure, with its cell estimated from like compounds, by learned potentials and a fit to DFT's volumes"}, "ground_state": {"method": "r²SCAN+rVV10", "program": "our DFT code", "energy_above_hull_meV_per_atom": 0, "magnetic_order": "antiferromagnetic"}, "notes_on_the_results": {"notes": ["The remaining notes are on the crystal's structure and ground state.", "The crystal's relaxation moved far from the starting structure.", "The crystal's relaxation began in space group P1 with 15 atoms in the primitive cell, and ended within 0.03 Å of the higher symmetry of space group P-1.", "The ground state's band edges weren't searched for again with spin–orbit coupling, so its gap with that may be too wide."]}, "run_times": {"this_property": ["Our DFT code, r²SCAN+rVV10 single point with density of states, 2 runs (30 atoms, 48 k-points, 504-point k-mesh for the density of states, spin-polarised): 6.9 to 7.0 min each on 16 vCPUs (Intel Xeon).", "Of these, the runs added for the analysis of the shells (methods run: r²SCAN+rVV10) used 1.9 vCPU-hours.", "Of these, the runs added for the analysis of the band edges (methods run: r²SCAN+rVV10) used 1.8 vCPU-hours.", "A calculation may also rest on runs that weren't added for it."]}}